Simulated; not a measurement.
{"formula": "La4Ir8P7", "space_group": "P2_1/m", "property": "Bader charges", "method": {"name": "r²SCAN, with Bader's analysis of the density", "program": "our DFT code", "known_error": "In our tests on over 100 crystals, our DFT code's and VASP's mean charges of an element differed by 0.01 e in the median, and by about 0.3 e at most, in perchlorates, where our DFT code's match a calculation with all the electrons."}, "notes": ["Sites are numbered by element in the order of the structure's list, and are given only where an element's atoms differ by 0.05 e or more.", "A Bader charge is not an oxidation state: in a salt it's usually smaller, and in an alloy it also counts how the atoms share the space.", "Our own script averages the atoms' charges, and gives any maximum of the density on a bond between two like atoms of a non-metal or metalloid to those atoms.", "Electrons between the atoms, as in an electride, count as an atom's unless the density has a maximum there.", "The values leave out spin–orbit coupling."], "structure": {"cell": {"a": 12.843, "b": 4.012, "c": 13.298, "beta": 99.08}, "sites": [["La", "2e", 0.0162, 0.25, 0.2084], ["La", "2e", 0.6048, 0.25, 0.7083], ["La", "2e", 0.7109, 0.25, 0.0624], ["La", "2e", 0.7809, 0.25, 0.3966], ["Ir", "2e", 0.0506, 0.25, 0.4513], ["Ir", "2e", 0.1642, 0.25, 0.771], ["Ir", "2e", 0.2287, 0.25, 0.1053], ["Ir", "2e", 0.4169, 0.25, 0.5011], ["Ir", "2e", 0.4895, 0.25, 0.9231], ["Ir", "2e", 0.5606, 0.25, 0.2276], ["Ir", "2e", 0.8415, 0.25, 0.64], ["Ir", "2e", 0.9242, 0.25, 0.9714], ["P", "2e", 0.0273, 0.25, 0.6255], ["P", "2e", 0.1073, 0.25, 0.9409], ["P", "2e", 0.2419, 0.25, 0.4177], ["P", "2e", 0.3467, 0.25, 0.7803], ["P", "2e", 0.4106, 0.25, 0.0917], ["P", "2e", 0.5541, 0.25, 0.4036], ["P", "2e", 0.8145, 0.25, 0.8126]], "relaxed_in": "r²SCAN", "starting_structure": "a guess, made by putting other elements into another crystal's structure, and relaxing or resizing it with learned potentials"}, "values": {"mean_charges_e": {"La": 1.61, "Ir": -0.57, "P": -0.26}, "charges_of_unlike_sites_e": {"La1": 1.57, "La2": 1.64, "La3": 1.59, "La4": 1.64, "Ir1": -0.45, "Ir2": -0.94, "Ir3": -0.57, "Ir4": -0.52, "Ir5": -0.45, "Ir6": -0.62, "Ir7": -0.56, "Ir8": -0.47, "P1": -0.23, "P2": -0.29, "P3": -0.26, "P4": -0.26, "P5": -0.22, "P6": -0.27, "P7": -0.31}, "mean_basin_volumes_Å3": {"La": 19.4, "Ir": 19.3, "P": 15.2}}, "ground_state": {"method": "r²SCAN", "program": "our DFT code", "energy_above_hull_meV_per_atom": 0, "magnetic_order": "none"}, "run_times": {"this_property": ["Our DFT code, r²SCAN single point with Bader charges (38 atoms, 140 k-points): 88 s on 16 vCPUs (Intel Xeon)."]}}